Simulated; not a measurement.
{"material": "amorphous Si₄₇Ta₄₃Al₁₀ oxynitride with 35% N", "family": "silicate, aluminate and oxynitride glasses", "design": {"Al": 10, "Mg": 0, "Sr": 0, "La": 0, "Y": 0, "Sc": 0, "Ta": 43, "Ti": 0, "nitrogen": 35}, "nominal_atomic_percent": {"Si": 16.53, "Ta": 15.13, "Al": 3.52, "O": 42.13, "N": 22.69}, "method": "One small cell of this glass, which a learned potential quenched from the melt. r²SCAN in the DFT code relaxed the atoms without spin, in a cell whose volume the potential had set, and HSE06 was run on the result. A gap lies between a cell's highest filled and lowest empty levels at Γ, so tail and defect states count. The formation energy is from the elements' crystals and O₂ and N₂ molecules, with no correction. The quench is many orders of magnitude faster than any real melt's, and the glass has no hydrogen or pores, so a deposited film may be denser or lighter. This composition may crystallise, unmix or lose nitrogen when it is really melted.", "check_against_measurements": "None of these values has been checked against measurements.", "atoms_in_the_cell": {"Al": 3, "N": 19, "O": 34, "Si": 14, "Ta": 12}, "shows_crystalline_order": false, "formation_energy_ev_per_atom": -2.16, "r2scan_gap_ev": 2.381, "hse06_gap_ev": 3.209, "relaxation": {"converged": true, "steps": 21, "energy_change_ev": -0.773, "largest_force_left_ev_per_angstrom": 0.031}, "structure_from_the_learned_potential": {"cubic_cell_side_angstrom": 10.474, "positions_angstrom": {"Al": [[8.102, 8.705, 2.953], [0.382, 0.744, 7.532], [7.999, 7.419, 8.251]], "N": [[4.373, 1.799, 8.143], [5.32, 4.672, 7.163], [5.999, 5.549, 4.831], [2.35, 1.247, 3.792], [6.967, 10.402, 6.629], [0.153, 0.894, 5.634], [5.174, 2.631, 5.305], [1.537, 8.514, 1.778], [9.71, 6.887, 7.624], [2.41, 0.476, 1.054], [8.478, 9.494, 4.686], [2.411, 6.086, 1.237], [4.702, 4.215, 2.682], [9.25, 8.241, 1.552], [10.249, 5.685, 2.519], [3.829, 9.34, 2.938], [7.826, 2.2, 4.841], [8.406, 4.368, 6.857], [4.679, 1.42, 2.788]], "O": [[7.2, 5.109, 1.232], [8.232, 8.813, 9.363], [8.06, 4.386, 3.619], [9.496, 6.067, 5.091], [8.013, 3.626, 9.503], [2.502, 3.254, 5.519], [4.567, 7.479, 7.802], [10.304, 10.254, 0.222], [9.242, 1.725, 7.716], [2.007, 7.594, 8.244], [3.425, 9.828, 8.704], [3.013, 5.684, 5.998], [1.596, 1.332, 8.667], [7.296, 6.192, 9.25], [3.9, 7.75, 5.107], [0.218, 0.12, 2.846], [7.091, 7.686, 6.716], [2.688, 4.227, 8.07], [2.225, 3.574, 2.665], [7.649, 2.223, 2.108], [6.076, 8.738, 4.483], [0.068, 7.769, 9.905], [3.875, 7.973, 10.27], [7.795, 6.901, 3.29], [0.194, 9.49, 7.829], [6.8, 2.515, 7.405], [4.321, 10.359, 5.549], [0.578, 4.685, 6.672], [6.963, 9.85, 2.135], [5.477, 4.395, 10.03], [5.014, 6.949, 2.25], [10.116, 2.495, 3.451], [3.274, 3.039, 10.354], [5.174, 0.852, 0.129]], "Si": [[2.144, 4.443, 6.54], [0.405, 7.949, 8.231], [3.265, 0.446, 2.584], [9.668, 5.527, 6.606], [0.931, 10.106, 1.462], [8.251, 3.058, 7.968], [8.508, 2.764, 3.403], [9.356, 8.906, 0.016], [4.482, 9.105, 4.49], [7.17, 8.954, 5.694], [0.649, 1.224, 4.012], [3.452, 8.213, 8.703], [7.07, 4.875, 10.106], [9.015, 5.802, 3.597]], "Ta": [[3.236, 4.313, 1.369], [6.18, 0.99, 1.679], [4.753, 6.372, 6.219], [0.407, 6.973, 1.361], [5.353, 1.153, 6.572], [6.687, 3.937, 5.749], [3.141, 1.004, 9.654], [3.651, 2.799, 3.992], [8.63, 0.712, 5.722], [4.431, 3.691, 8.557], [3.398, 7.81, 1.579], [6.132, 5.566, 2.821]]}}, "structure_relaxed_by_dft": {"cubic_cell_side_angstrom": 10.474, "positions_angstrom": {"Al": [[8.206, 8.611, 2.995], [0.205, 0.713, 7.482], [7.996, 7.373, 8.395]], "N": [[4.282, 1.58, 8.175], [5.299, 4.994, 7.286], [5.874, 5.603, 4.827], [2.443, 1.32, 3.767], [6.862, 10.41, 6.607], [0.112, 0.878, 5.604], [5.173, 2.675, 5.376], [1.614, 8.523, 1.756], [9.676, 6.786, 7.744], [2.455, 0.51, 1.013], [8.353, 9.244, 4.766], [2.565, 6.094, 1.182], [4.754, 4.292, 2.646], [9.333, 8.148, 1.587], [10.416, 5.823, 2.715], [3.937, 9.401, 2.867], [7.875, 1.828, 4.511], [8.332, 4.286, 6.884], [4.751, 1.539, 2.68]], "O": [[7.186, 5.053, 1.259], [8.257, 8.793, 9.447], [8.222, 4.317, 3.618], [9.445, 6.049, 5.213], [8.019, 3.582, 9.539], [2.495, 3.564, 5.206], [4.472, 7.869, 7.629], [10.334, 10.233, 0.287], [9.039, 1.642, 7.675], [1.954, 7.515, 8.234], [2.972, 9.875, 8.728], [2.987, 5.85, 6.189], [1.282, 1.492, 8.648], [7.275, 6.141, 9.351], [3.454, 7.791, 4.952], [0.305, 0.122, 2.886], [7.081, 7.635, 6.899], [2.84, 3.976, 7.86], [2.34, 3.479, 2.331], [7.966, 2.273, 1.925], [5.752, 8.394, 4.946], [0.11, 7.787, 9.927], [3.873, 8.075, 10.175], [7.844, 6.807, 3.318], [0.127, 9.451, 7.823], [6.536, 2.625, 7.625], [4.239, 10.367, 5.526], [0.588, 4.65, 6.742], [7.085, 9.774, 2.284], [5.451, 4.308, 10.036], [5.16, 7.041, 2.198], [10.29, 2.56, 3.453], [3.336, 3.019, 10.166], [5.934, 0.933, 0.166]], "Si": [[2.158, 4.497, 6.474], [0.36, 7.903, 8.252], [3.381, 0.522, 2.528], [9.629, 5.449, 6.7], [0.989, 10.125, 1.486], [8.138, 2.991, 8.011], [8.674, 2.724, 3.328], [9.409, 8.879, 0.065], [4.288, 9.083, 4.485], [7.075, 8.856, 5.843], [0.723, 1.265, 4.028], [3.309, 8.306, 8.648], [7.05, 4.794, 10.136], [9.094, 5.746, 3.694]], "Ta": [[3.423, 4.33, 1.219], [6.484, 1.013, 1.826], [4.652, 6.686, 6.105], [0.469, 6.952, 1.392], [5.291, 1.086, 6.556], [6.426, 4.178, 5.992], [2.822, 1.111, 9.538], [3.742, 2.881, 3.881], [8.594, 0.56, 5.602], [4.561, 3.522, 8.472], [3.442, 7.836, 1.491], [6.178, 5.643, 2.791]]}}, "run_times": ["a learned potential's quench at 7 K/ps in LAMMPS, 4 melts to a run, 4 runs (398 to 401 atoms): 3,771 to 4,404 s each on 4 vCPUs (AMD EPYC).", "a learned potential's quench of 6 small cells in LAMMPS (82 atoms): 387 s on 4 vCPUs (AMD EPYC).", "r²SCAN relaxation, 6 runs (77 to 82 atoms): 45 to 210 s each on 16 vCPUs (AMD EPYC, Intel Xeon).", "r²SCAN single point, 6 runs (77 to 82 atoms): 7 to 14 s each on 16 vCPUs (AMD EPYC, Intel Xeon).", "HSE06 single point, 6 runs (77 to 82 atoms): 16 to 33 s each on 16 vCPUs (Intel Xeon)."]}